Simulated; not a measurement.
{"material": "Fm-3m Pd(110) on Fd-3m La₂Zr₂O₇(110)", "family": "metals on semiconductors and insulators", "design": {"substrate": "La2Zr2O7", "film": "Pd", "fit": 1}, "method": "One abrupt interface between two stoichiometric slabs in vacuum, at 0 K, with the film strained to the substrate. Indices are on the axes of each space group's standard setting. Each crystal was relaxed beforehand in r²SCAN+rVV10 in VASP. The learned potential PET-MAD ranked its faces and endings, and with D3 chose the arrangement, and but for magnetic metals and some other magnets set the film's thinning and inner displacements and each slab's far face, which DFT holds as they are. r²SCAN+rVV10 in our DFT code (PAW, 480 eV, dipole correction) relaxed up to 6 Å on each side of the interface, and the same atoms of each slab alone, for up to three pairs of endings. The values are those of the pair with the highest work of separation less the cost of its two cuts, which is the potential's less what the bare slabs gain in DFT. Band edges are those of the unstrained bulk crystals in HSE06, plus any spin–orbit shift from r²SCAN in VASP, lined up by the atoms' potentials in each slab's middle, and followed to the interface along any field there.", "check_against_measurements": {"summary": "The barriers were compared with published measurements on 249 pairs, whatever face was measured and with a pair's two barriers related by its measured gap, and were 0.45 eV off for electrons and 0.53 for holes (root mean square), with the largest misses on wide gaps. Their differences between two substrates under one metal beat predicting none, though for electrons only narrowly without the gaps of over 5 eV, but those between two metals on one substrate didn't: they were 0.44 eV off against 0.38, though 70% of those measured at 0.2 eV or more had the right sign. The works were compared with those of 62 pairs, mostly from liquid drops on ceramics or glass and then raised by 28% (the median by which the solid metals' calculated surface energies exceed their liquids' measured surface tensions), and were 0.76 J/m² too high on average, most of all on nitrides, SiC and diamond, and their differences were worse than predicting none (1.04 against 0.54 J/m²). The dipole is unchecked. Where two metals' barriers were calculated to differ by 0.65 eV or more, the measured difference was typically a third of that, so a ranking of metals is the calculation's, and may not hold in real contacts. The 25 electron barriers that were calculated at 0.6 eV or less, with 1.5 eV or more for holes, were 0.5 eV too low on average. About a fifth of the library was added after this comparison: most of its magnets, ordered alloys and semimetals, every crystal of over 24 atoms, and those with Pr, Nd or a noble gas. Eleven electron barriers with those metals, seven of them Cr's, were then 0.77 eV off, or 0.43 without Cr on BN, which was 2.2 eV too low. Three more were stopped unfinished.", "properties": {"electron barrier": {"bar": "missed, with an error in a change of substrate of 0.63 eV, against a bar of 0.40 and 1.31 for predicting no change", "least_change_taken_as_resolved": "0.65 eV"}, "hole barrier": {"bar": "missed, with an error in a change of substrate of 0.80 eV, against a bar of 0.40 and 1.71 for predicting no change", "least_change_taken_as_resolved": "0.8 eV"}}, "failed": {"a barrier's change between two metals on one substrate": "an error of 0.44 eV, against a bar of 0.40 and 0.38 for predicting no change", "work of separation": "an error in a change of 1.04 J/m², against a bar of 0.45 and 0.54 for predicting no change"}}, "known_limit": "Against measurements of liquid metals on crystals with a gap, this method's works of separation did worse than predicting no change. They are those of ideal, clean faces, and can be many times the measured ones, above all on diamond, SiC and nitrides. Our DFT code often warns that a k-mesh, which is shifted off Γ, lacks the crystal's symmetry. For 107 bulk crystals with that warning, the HSE06 gaps were within 0.1 eV of VASP's. Its effect on the slabs is untested.", "warnings": ["Nothing tests how far the two crystals would react in time, or whether this interface could be grown. Other faces, endings or oxygen contents can give very different values."], "caution": "Some of these results are doubtful; see the notes after them.", "substrate": {"formula": "La2Zr2O7", "space_group": "Fd-3m", "lattice_lengths_A": [10.784, 10.784, 10.784], "face": "(110)", "cells_in_the_ending": 1, "outer_planes_before_relaxing": "O₂, LaZr at 0.3 Å, O₂ at 0.7 Å, La₂Zr₂O₆ at 2.2 Å (the cut goes through a plane of O₄, and leaves it partly filled, with O₂)", "on_the_relaxed_bare_face": "each element's outermost atom lies at a depth of 0.0 Å for O, 0.2 Å for La and 0.3 Å for Zr", "hse06_gap_eV": 5.55, "r2scan_rvv10_gap_without_spin_orbit_coupling_eV": 4.49, "spin_orbit_coupling_included": true, "bare_ionisation_energy_eV": 6.65, "bare_electron_affinity_eV": 1.1}, "film": {"formula": "Pd", "space_group": "Fm-3m", "lattice_lengths_A": [3.897, 3.897, 3.897], "face": "(110)", "cells_in_the_ending": 1, "outer_planes_before_relaxing": "Pd, Pd at 1.4 Å, Pd at 2.8 Å", "note": "The lattice lengths are the unstrained crystal's, and the bare levels the strained film's.", "bare_work_function_eV": 4.96}, "fit": "8 cells of Pd(110) on 1 of La₂Zr₂O₇(110), with [001] along [1-10], in 82.2 Å² and 182 atoms; the film is strained by −2.2% and −2.2% in the plane and +3.0% along its normal", "values": {"electron_barrier_eV": 2.5, "hole_barrier_eV": 3.04, "work_of_separation_J_per_m2": 1.17, "shortest_distance_across_A": 2.02, "interface_dipole_eV": 1.36}, "standard_errors": {}, "definitions": {"electron_barrier_eV": "The substrate's conduction edge less the Fermi level.", "hole_barrier_eV": "The Fermi level less the substrate's valence edge.", "work_of_separation_J_per_m2": "The energy to part the interface into two relaxed slabs, with the film still strained.", "shortest_distance_across_A": "The shortest distance between an atom of the substrate and one of the film.", "interface_dipole_eV": "How far joining raises the film's levels against the substrate's, from where a common vacuum level puts them."}, "search": ["the learned potential PET-MAD, with D3's dispersion, relaxed 32 placings, and has a work of separation of 1.16 J/m² for this one", "La₂Zr₂O₇ ends, before relaxing and in one cell of its face, in O₂, LaZr at 0.3 Å, O₂ at 0.7 Å, La₂Zr₂O₆ at 2.2 Å (the cut goes through a plane of O₄, and leaves it partly filled, with O₂)"], "other_endings": [], "bonding": "shortest distance across 2.02 Å (Pd–O, the film's atom first); contacts within 1.17 times their covalent radii and 0.7 Å of both atoms' shortest: Pd–O 4.9 per nm² at 2.02–2.18 Å, Pd–La 1.2 per nm² at 3.31 Å, Pd–Zr 1.2 per nm² at 3.34 Å", "structure": {"cell_A": [[7.625, 0.0, 0.0], [0.0, 10.784, 0.0], [0.0, 0.0, 46.08]], "symbols": "O O La Zr O O La La Zr Zr O O O O O O O O O O La La Zr Zr O O O O La La Zr Zr O O O O O O O O O O La La Zr Zr O O O O La La Zr Zr O O O O O O O O O O La La Zr Zr O O O O La La Zr Zr O O O O O O O O O O La La Zr Zr O O O O La La Zr Zr O O O O O O O O La Zr O O Pd Pd Pd Pd Pd Pd Pd Pd Pd Pd Pd Pd Pd Pd Pd Pd Pd Pd Pd Pd Pd Pd Pd Pd Pd Pd Pd Pd Pd Pd Pd Pd Pd Pd Pd Pd Pd Pd Pd Pd Pd Pd Pd Pd Pd Pd Pd Pd Pd Pd Pd Pd Pd Pd Pd Pd Pd Pd Pd Pd Pd Pd Pd Pd Pd Pd Pd Pd Pd Pd Pd Pd", "substrate_atoms": 110, "positions_from_the_learned_potential_A": [[5.93, 8.13, 6.91], [1.7, 8.14, 6.91], [3.81, 9.62, 7.14], [7.62, 9.26, 7.23], [1.49, 0.01, 7.46], [6.13, 0.01, 7.46], [1.93, 6.74, 8.91], [5.7, 6.74, 8.91], [1.81, 1.2, 9.08], [5.82, 1.2, 9.08], [3.81, 8.34, 8.95], [0.0, 5.55, 9.06], [0.0, 2.13, 9.0], [3.81, 0.68, 8.78], [0.0, 8.57, 9.07], [3.81, 5.23, 8.99], [1.6, 10.75, 10.6], [2.25, 2.71, 10.45], [5.37, 2.71, 10.45], [6.03, 10.75, 10.6], [7.62, 4.05, 10.75], [3.81, 9.31, 10.99], [7.62, 9.36, 10.98], [3.81, 4.12, 10.76], [6.03, 8.11, 11.24], [5.38, 5.39, 11.27], [2.24, 5.39, 11.26], [1.6, 8.11, 11.24], [5.72, 1.35, 12.8], [1.91, 1.35, 12.8], [5.72, 6.74, 12.8], [1.91, 6.74, 12.8], [0.0, 2.7, 12.8], [3.81, 0.0, 12.8], [3.81, 7.63, 12.8], [0.0, 5.85, 12.8], [3.81, 3.16, 12.8], [0.0, 10.32, 12.8], [5.39, 5.39, 14.38], [6.05, 8.09, 14.38], [1.58, 8.09, 14.38], [2.23, 5.39, 14.38], [3.81, 9.44, 14.71], [0.0, 4.04, 14.71], [3.81, 4.04, 14.71], [0.0, 9.44, 14.71], [2.23, 2.7, 15.03], [1.58, 0.0, 15.03], [6.05, 0.0, 15.03], [5.39, 2.7, 15.03], [1.91, 6.74, 16.61], [5.72, 6.74, 16.61], [1.91, 1.35, 16.61], [5.72, 1.35, 16.61], [3.81, 8.09, 16.61], [0.0, 5.39, 16.61], [0.0, 2.23, 16.61], [3.81, 0.46, 16.61], [0.0, 8.55, 16.61], [3.81, 4.93, 16.61], [1.58, 0.0, 18.19], [2.23, 2.7, 18.19], [5.39, 2.7, 18.19], [6.05, 0.0, 18.19], [0.0, 4.04, 18.52], [3.81, 9.44, 18.52], [0.0, 9.44, 18.52], [3.81, 4.04, 18.52], [6.05, 8.09, 18.84], [5.39, 5.39, 18.84], [2.23, 5.39, 18.84], [1.58, 8.09, 18.84], [5.72, 1.35, 20.42], [1.91, 1.35, 20.42], [5.72, 6.74, 20.42], [1.91, 6.74, 20.42], [0.0, 2.7, 20.42], [3.81, 0.0, 20.42], [3.81, 7.63, 20.42], [0.0, 5.85, 20.42], [3.81, 3.16, 20.42], [0.0, 10.32, 20.42], [5.38, 5.38, 21.94], [6.05, 8.11, 21.97], [1.58, 8.11, 21.97], [2.25, 5.38, 21.94], [3.81, 9.31, 22.24], [7.62, 4.04, 22.45], [3.81, 4.1, 22.44], [7.62, 9.37, 22.32], [2.23, 2.71, 22.75], [1.61, 10.77, 22.67], [6.01, 10.77, 22.66], [5.39, 2.71, 22.75], [1.94, 6.68, 24.24], [5.67, 6.67, 24.25], [1.82, 1.26, 24.17], [5.8, 1.26, 24.17], [3.82, 8.23, 24.19], [0.0, 5.5, 24.14], [0.0, 2.17, 24.26], [3.81, 0.8, 24.49], [0.0, 8.65, 24.21], [3.81, 5.16, 24.2], [1.48, 10.78, 25.78], [6.14, 10.78, 25.77], [3.81, 9.62, 26.1], [7.62, 9.27, 26.16], [5.9, 8.05, 26.15], [1.73, 8.06, 26.14], [5.71, 2.77, 39.17], [7.62, 4.12, 37.84], [5.71, 2.78, 36.4], [7.62, 4.12, 34.98], [5.71, 2.78, 33.59], [7.62, 4.11, 32.19], [5.7, 2.78, 30.77], [7.62, 4.11, 29.32], [5.73, 2.78, 27.93], [1.9, 2.77, 39.17], [3.81, 4.12, 37.84], [1.9, 2.78, 36.4], [3.8, 4.12, 34.98], [1.9, 2.78, 33.59], [3.8, 4.12, 32.19], [1.91, 2.78, 30.77], [3.8, 4.09, 29.31], [1.89, 2.78, 27.93], [5.71, 5.47, 39.17], [7.62, 6.82, 37.84], [5.71, 5.47, 36.4], [7.62, 6.82, 34.98], [5.71, 5.47, 33.59], [7.62, 6.82, 32.2], [5.71, 5.45, 30.8], [7.62, 6.75, 29.41], [5.7, 5.43, 27.97], [1.9, 5.47, 39.17], [3.81, 6.82, 37.84], [1.9, 5.47, 36.4], [3.8, 6.82, 34.98], [1.9, 5.47, 33.59], [3.8, 6.82, 32.2], [1.9, 5.45, 30.8], [3.81, 6.76, 29.41], [1.91, 5.43, 27.97], [5.71, 8.16, 39.17], [7.62, 9.51, 37.84], [5.71, 8.17, 36.4], [7.62, 9.52, 34.98], [5.71, 8.17, 33.59], [7.62, 9.52, 32.18], [5.7, 8.16, 30.78], [7.62, 9.51, 29.4], [5.72, 8.1, 28.15], [1.9, 8.16, 39.17], [3.81, 9.51, 37.84], [1.9, 8.17, 36.4], [3.8, 9.52, 34.98], [1.9, 8.17, 33.59], [3.8, 9.52, 32.18], [1.91, 8.16, 30.78], [3.8, 9.54, 29.35], [1.9, 8.1, 28.15], [5.71, 0.08, 39.17], [7.62, 1.43, 37.84], [5.71, 0.08, 36.4], [7.62, 1.43, 34.98], [5.71, 0.08, 33.59], [7.62, 1.42, 32.18], [5.7, 0.09, 30.72], [7.62, 1.48, 29.38], [5.8, 0.12, 27.94], [1.9, 0.08, 39.17], [3.81, 1.43, 37.84], [1.9, 0.08, 36.4], [3.8, 1.43, 34.98], [1.9, 0.08, 33.59], [3.8, 1.42, 32.17], [1.91, 0.09, 30.72], [3.8, 1.44, 29.27], [1.81, 0.12, 27.94]], "relaxed_positions_A": [[5.93, 8.13, 6.91], [1.7, 8.14, 6.91], [3.81, 9.62, 7.14], [7.62, 9.26, 7.23], [1.49, 0.01, 7.46], [6.13, 0.01, 7.46], [1.93, 6.74, 8.91], [5.7, 6.74, 8.91], [1.81, 1.2, 9.08], [5.82, 1.2, 9.08], [3.81, 8.34, 8.95], [0.0, 5.55, 9.06], [0.0, 2.13, 9.0], [3.81, 0.68, 8.78], [0.0, 8.57, 9.07], [3.81, 5.23, 8.99], [1.6, 10.75, 10.6], [2.25, 2.71, 10.45], [5.37, 2.71, 10.45], [6.03, 10.75, 10.6], [7.62, 4.05, 10.75], [3.81, 9.31, 10.99], [7.62, 9.36, 10.98], [3.81, 4.12, 10.76], [6.03, 8.11, 11.24], [5.38, 5.39, 11.27], [2.24, 5.39, 11.26], [1.6, 8.11, 11.24], [5.72, 1.35, 12.8], [1.91, 1.35, 12.8], [5.72, 6.74, 12.8], [1.91, 6.74, 12.8], [0.0, 2.7, 12.8], [3.81, 0.0, 12.8], [3.81, 7.63, 12.8], [0.0, 5.85, 12.8], [3.81, 3.16, 12.8], [0.0, 10.32, 12.8], [5.39, 5.39, 14.38], [6.05, 8.09, 14.38], [1.58, 8.09, 14.38], [2.23, 5.39, 14.38], [3.81, 9.44, 14.71], [0.0, 4.04, 14.71], [3.81, 4.04, 14.71], [0.0, 9.44, 14.71], [2.23, 2.7, 15.03], [1.58, 0.0, 15.03], [6.05, 0.0, 15.03], [5.39, 2.7, 15.03], [1.91, 6.74, 16.61], [5.72, 6.74, 16.61], [1.91, 1.35, 16.61], [5.72, 1.35, 16.61], [3.81, 8.09, 16.61], [0.0, 5.39, 16.61], [0.0, 2.23, 16.61], [3.81, 0.46, 16.61], [0.0, 8.55, 16.61], [3.81, 4.93, 16.61], [1.58, 0.0, 18.19], [2.23, 2.7, 18.19], [5.39, 2.7, 18.19], [6.05, 0.0, 18.19], [0.0, 4.04, 18.52], [3.81, 9.44, 18.52], [0.0, 9.44, 18.52], [3.81, 4.04, 18.52], [6.05, 8.09, 18.84], [5.39, 5.39, 18.84], [2.23, 5.39, 18.84], [1.58, 8.09, 18.84], [5.72, 1.35, 20.42], [1.91, 1.35, 20.42], [5.72, 6.74, 20.42], [1.91, 6.74, 20.42], [0.0, 2.7, 20.42], [3.81, 0.0, 20.42], [3.81, 7.63, 20.42], [0.0, 5.85, 20.42], [3.81, 3.16, 20.42], [0.0, 10.32, 20.42], [5.38, 5.38, 21.96], [6.05, 8.09, 21.99], [1.58, 8.09, 21.99], [2.24, 5.38, 21.96], [3.81, 9.32, 22.25], [7.62, 4.04, 22.44], [3.81, 4.1, 22.44], [7.62, 9.36, 22.3], [2.24, 2.7, 22.75], [1.61, 10.76, 22.67], [6.01, 10.76, 22.67], [5.39, 2.7, 22.75], [1.95, 6.67, 24.25], [5.68, 6.66, 24.25], [1.83, 1.26, 24.16], [5.8, 1.26, 24.16], [3.81, 8.22, 24.21], [-0.0, 5.51, 24.15], [-0.0, 2.14, 24.25], [3.81, 0.73, 24.45], [-0.0, 8.65, 24.21], [3.81, 5.14, 24.21], [1.48, 10.79, 25.8], [6.14, 10.79, 25.8], [3.81, 9.62, 26.07], [7.62, 9.28, 26.13], [5.89, 8.07, 26.18], [1.73, 8.07, 26.18], [5.72, 2.8, 39.22], [7.62, 4.15, 37.89], [5.71, 2.8, 36.44], [7.62, 4.15, 35.03], [5.71, 2.8, 33.64], [7.62, 4.14, 32.24], [5.7, 2.81, 30.82], [7.62, 4.13, 29.38], [5.72, 2.8, 28.0], [1.9, 2.8, 39.22], [3.81, 4.15, 37.89], [1.9, 2.8, 36.44], [3.81, 4.15, 35.03], [1.9, 2.8, 33.64], [3.81, 4.15, 32.24], [1.92, 2.81, 30.82], [3.81, 4.12, 29.36], [1.89, 2.8, 28.0], [5.72, 5.49, 39.22], [7.62, 6.84, 37.89], [5.71, 5.5, 36.44], [7.62, 6.84, 35.03], [5.71, 5.5, 33.64], [7.62, 6.85, 32.25], [5.71, 5.48, 30.85], [7.62, 6.78, 29.47], [5.71, 5.47, 28.04], [1.9, 5.49, 39.22], [3.81, 6.84, 37.89], [1.9, 5.5, 36.44], [3.81, 6.84, 35.03], [1.9, 5.5, 33.64], [3.81, 6.85, 32.25], [1.91, 5.48, 30.85], [3.81, 6.79, 29.43], [1.9, 5.47, 28.04], [5.72, 8.19, 39.22], [7.62, 9.54, 37.89], [5.71, 8.19, 36.44], [7.62, 9.54, 35.03], [5.71, 8.19, 33.64], [7.62, 9.55, 32.22], [5.7, 8.19, 30.82], [7.62, 9.55, 29.45], [5.74, 8.14, 28.19], [1.9, 8.19, 39.22], [3.81, 9.54, 37.89], [1.9, 8.19, 36.44], [3.81, 9.54, 35.03], [1.9, 8.19, 33.64], [3.81, 9.55, 32.22], [1.91, 8.19, 30.82], [3.81, 9.57, 29.38], [1.88, 8.14, 28.19], [5.72, 0.1, 39.22], [7.62, 1.45, 37.89], [5.71, 0.11, 36.44], [7.62, 1.45, 35.03], [5.71, 0.11, 33.64], [7.62, 1.44, 32.22], [5.7, 0.12, 30.74], [7.62, 1.5, 29.41], [5.81, 0.14, 27.95], [1.9, 0.1, 39.22], [3.81, 1.45, 37.89], [1.9, 0.11, 36.44], [3.81, 1.45, 35.03], [1.9, 0.11, 33.64], [3.81, 1.44, 32.21], [1.92, 0.12, 30.74], [3.81, 1.47, 29.3], [1.81, 0.14, 27.95]], "largest_force_eV_per_A": 0.026}, "notes_on_the_results": {"warnings": ["La₂Zr₂O₇'s bare levels, and so the dipole, are those of its partly filled plane, and may be far from a real surface's. So may the line-up, where the crystals hardly bond."]}, "run_times": ["structure search with the learned potential PET-MAD and D3 (182 atoms): 312 s on 16 vCPUs (AMD EPYC).", "r²SCAN+rVV10 potentials and edges of a bulk crystal in our DFT code (22 atoms): 9 s on 16 vCPUs (AMD EPYC).", "HSE06 band edges of a bulk crystal in our DFT code (22 atoms): 13 s on 60 vCPUs (AMD EPYC).", "r²SCAN+rVV10 relaxation of a slab in our DFT code, 3 runs (72 to 182 atoms): 89 to 604 s each on 16 vCPUs (AMD EPYC, Intel Xeon).", "r²SCAN+rVV10 single point of a slab in our DFT code (182 atoms): 421 s on 60 vCPUs (AMD EPYC).", "r²SCAN+rVV10 single point of a slab in our DFT code, 2 runs (72 to 110 atoms): 174 to 224 s each on 16 vCPUs (Intel Xeon)."]}